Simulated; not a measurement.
{"reaction": "Mo(CH2CHCHCH2)2 + CH3CH2I → Mo(CH2CHCHCH2)2(C2H5)I", "what": "Oxidative addition in the gas: the metal inserts into the C–I bond of CH3CH2I.", "abbreviations": {"CH2CHCHCH2": "butadiene"}, "about": "One reaction of two uncharged molecules in the gas. The first is a precursor for atomic layer or chemical vapour deposition, a fragment of one or the product of its earlier exchanges, and the other a co-reactant, etchant, by-product or radical that it may meet. Such reactions run where doses overlap, and are only analogues of those on a surface. The reaction was listed by rule, so the same pair may react faster in another way, and its molecules may never have been made. Each is taken as a monomer, though some, such as BH3 and many of Al's, dimerise. Formulas show which atoms are joined, and no multiple bonds.", "method": {"program": "PySCF 2.15.1, in Gaussian basis sets with density fitting. Elements beyond Kr have scalar-relativistic core potentials, and lighter ones no relativity.", "search": "The learned potential OrbMol-v2 searched each molecule's shapes, conformers and spins. It sought the path from random guesses with the bonds half made, and by drawing the free molecules together, and followed each saddle down on both sides. Isomers of one complex are taken to interconvert freely.", "structures": "The lowest few forms of each molecule and the lowest path's saddles were relaxed in ωB97X-D3(BJ), in def2-TZVP with def2-SVP on C and H. So were that path's intermediates, and the reactants' complex and the deepest one where the potential binds them by over 34 kJ/mol, in one whole spin. That functional also gave the harmonic vibrations (by finite differences), the dipoles, the Mayer bond orders and the Hirshfeld charges, whose free atoms are spherical, spin-restricted Hartree–Fock ones.", "energies": "Single points on those structures in def2-TZVPD, with no counterpoise correction. ωB97M-V is the main method, and each molecule has the spin that is lowest in it. Open shells are unrestricted, and so is a singlet saddle, pair's complex or molecule with a partly filled d shell, where ωB97X-D3(BJ) finds that lower. Those states were tested for stability only in that functional, from which the others start. The d⁰ molecules of Cr, Ru and Os were tested too, unless a doubt says otherwise, but are taken as open shells only where all four functionals prefer that by 8 kJ/mol or more, since exact exchange favours it. Other singlet molecules are restricted and untested. r²SCAN has no exact exchange, and usually puts barriers too low. Spin–orbit coupling is left out, but for the levels of free O, OH and halogen atoms, which are from separate first-order PBE0 runs in our DFT code.", "thermal_terms": "Ideal gases at 1 bar, of rigid rotors with unscaled harmonic vibrations, each in one conformer. The entropy of modes under about 100 cm⁻¹ is damped by Grimme's formula. All the methods share these terms.", "rates": "Transition-state theory from the free reactants over each saddle, with Eckart's tunnelling. That is in series with their meeting, as hard spheres 5 Å across, and with the products' parting, by detailed balance with such a meeting (or for a single product, with its falling apart at kT/h). They're forward rates, in the limit of high pressure, with any complex in a steady state. An error of 10 kJ/mol changes one eightfold at 300 °C. The shared entropies' error can be tenfold too, and isn't in the spread."}, "known_errors": ["Against measurements on small molecules, ωB97M-V missed three of our five marks. Its reaction enthalpies are off by 7 kJ/mol on average (8%) in 27 cases with no transition metal, which passed, and by 20 (24%) in 14 with one, which missed. Its 16 rates of abstraction are off threefold on average, which passed. Its 12 other rates are off twentyfold, and their changes between like cases by 106%, which missed. The worst are its only two of transition metals: Ti(NMe2)4 with NH3 is ten million times too slow, for no known reason, and Fe(CO)4 with H2, which changes spin, 20,000 times too fast. Its 20 activation energies are off by 7 kJ/mol (42%), which missed. In that order CCSD(T), which lacks that Ti case, is off by 6%, 16%, elevenfold, eightfold and 21%. Four more cases have no calculated rate. Nearly all the rates are of silanes and germanes, and none is of Mo, W, Ru, Rh or Ir, nor of an exchange between centres, a silylation, an addition to an oxo or a transfer of O.", "In 47 random cases with a rate, most of them small, a separate search from other random starts gave one over ten times higher in 1 (2%), by 300,000 times, and over ten times lower in 2.", "DFT refines only the potential's lowest saddle for a stage, unless that fails. "], "molecules": {"Mo(CH2CHCHCH2)2": {"spin": "triplet", "other_spins_over_it_kJ_mol": {"singlet": {"ωB97M-V": 16.9, "PW6B95-D3(BJ)": 13.1, "PBE0-D3(BJ)": 21.9, "r²SCAN-D4": 23.2}}, "charges_e": ["Mo +0.45"], "dipole_D": 1.31, "symmetry_number": 2}, "CH3CH2I": {"spin": "singlet", "reacting_bonds": ["C–I 2.13 Å, order 1.03"], "charges_e": ["C -0.08"], "dipole_D": 1.91, "symmetry_number": 1}, "Mo(CH2CHCHCH2)2(C2H5)I": {"spin": "singlet", "reacting_bonds": ["Mo–C 2.17 Å, order 0.95", "Mo–I 2.79 Å, order 0.94"], "charges_e": ["Mo +0.49"], "dipole_D": 5.08, "symmetry_number": 1}}, "the_parted_bond_in_the_product": "C–I 4.48 Å, order 0.00", "reaction_enthalpy_at_298_K_kJ_mol": {"ωB97M-V": -158.6, "PW6B95-D3(BJ)": -178.0, "PBE0-D3(BJ)": -156.1, "r²SCAN-D4": -156.3, "range": "21.9 kJ/mol, 13% of their mean size", "signs": "agree"}, "of_which_zero_point_kJ_mol": 17.6, "reaction_entropy_at_298_K_J_mol_K": -222.0, "ωB97M-V_reaction_free_energy_at_1_bar_kJ_mol": {"100 °C": -75.6, "200 °C": -53.2, "300 °C": -30.9, "400 °C": -8.7}, "paths": [{"whole_spin": "singlet", "tries": 192, "path": "The lowest that one search found. A lower one may exist.", "another_search": "Those tries were in two searches, of which the other gave a path that DFT didn't confirm whole.", "stages": [{"saddle_between": "the reactants' complex and the product, by descents in DFT", "imaginary_mode_cm-1": "78i", "enthalpy_over_the_free_reactants_at_298_K_kJ_mol": {"ωB97M-V": 5.4, "PW6B95-D3(BJ)": -5.9, "PBE0-D3(BJ)": 11.1, "r²SCAN-D4": 18.2, "range": "24.1 kJ/mol, 237% of their mean size", "signs": "differ"}, "of_which_zero_point_kJ_mol": 6.0, "entropy_at_298_K_J_mol_K": -201.6, "parting": ["C–I 2.13 Å, order 0.98"], "forming": ["Mo–C 2.97 Å, order 0.10", "Mo–I 2.73 Å, order 0.55"], "charge_on_the_first_reactants_atoms_e": -0.27, "structure_Å": "Mo 0.00 0.00 0.00; C -0.20 1.92 1.32; H 0.23 1.95 2.33; H -1.28 2.08 1.26; C 0.63 2.23 0.24; H 1.69 2.47 0.40; C 0.20 1.96 -1.08; H 0.89 2.10 -1.92; C -1.14 1.42 -1.25; H -1.43 1.14 -2.27; H -1.95 1.91 -0.70; C 0.23 -1.18 1.84; H -0.48 -0.93 2.63; H 1.25 -1.31 2.22; C -0.15 -2.04 0.74; H 0.47 -2.85 0.35; C -1.38 -1.70 0.08; H -1.70 -2.23 -0.82; C -2.06 -0.56 0.62; H -2.91 -0.18 0.05; H -2.19 -0.47 1.70; C 3.78 0.45 -1.29; H 3.27 1.39 -1.55; H 4.32 0.10 -2.18; H 4.52 0.67 -0.50; C 2.80 -0.59 -0.79; H 2.29 -0.24 0.14; H 3.26 -1.55 -0.54; I 1.25 -1.03 -2.19"}]}, {"whole_spin": "triplet", "tries": 208, "path": "The lowest found. A lower one may exist.", "stages": [{"saddle_between": "the reactants' complex and the product, by descents in DFT", "imaginary_mode_cm-1": "520i", "enthalpy_over_the_free_reactants_at_298_K_kJ_mol": {"ωB97M-V": 26.2, "PW6B95-D3(BJ)": 10.8, "PBE0-D3(BJ)": 17.4, "r²SCAN-D4": 16.1, "range": "15.4 kJ/mol, 87% of their mean size", "signs": "agree"}, "of_which_zero_point_kJ_mol": 2.8, "entropy_at_298_K_J_mol_K": -180.8, "parting": ["C–I 2.32 Å, order 0.74"], "forming": ["Mo–C 2.80 Å, order 0.25", "Mo–I 2.78 Å, order 0.61"], "charge_on_the_first_reactants_atoms_e": -0.07, "spin_on_them": 1.57, "structure_Å": "Mo 0.00 0.00 0.00; C -0.98 1.48 1.38; H -0.82 1.44 2.46; H -2.04 1.46 1.09; C -0.04 2.20 0.59; H 0.85 2.65 1.05; C -0.11 2.09 -0.82; H 0.72 2.49 -1.41; C -1.15 1.31 -1.40; H -1.09 1.13 -2.48; H -2.17 1.40 -1.02; C -0.35 -1.29 1.79; H -1.43 -1.40 1.90; H 0.18 -1.07 2.72; C 0.35 -2.09 0.83; H 1.36 -2.45 1.02; C -0.20 -2.24 -0.46; H 0.41 -2.71 -1.24; C -1.41 -1.56 -0.79; H -1.73 -1.57 -1.84; H -2.24 -1.54 -0.08; C 2.74 -1.34 -2.57; H 2.53 -2.27 -2.02; H 3.82 -1.14 -2.50; H 2.48 -1.50 -3.63; C 1.93 -0.18 -2.02; H 0.85 -0.36 -2.14; H 2.17 0.79 -2.46; I 2.77 0.18 0.11"}], "lowest_complexes_found": [{"what": "the reactants' complex", "enthalpy_over_the_free_reactants_at_298_K_kJ_mol": {"ωB97M-V": -60.2, "PW6B95-D3(BJ)": -56.3, "PBE0-D3(BJ)": -57.5, "r²SCAN-D4": -48.8, "range": "11.4 kJ/mol, 20% of their mean size", "signs": "agree"}, "entropy_at_298_K_J_mol_K": -168.2, "parting": ["C–I 2.13 Å, order 0.99"], "forming": ["Mo–C 3.88 Å, order 0.00", "Mo–I 2.71 Å, order 0.57"], "charge_on_the_first_reactants_atoms_e": -0.23, "spin_on_them": 1.91}]}], "rates": {"whole_spin": "singlet", "°C": [100, 200, 300, 400], "log10_rate_constant_cm3_per_molecule_and_s": {"ωB97M-V": [-17.8, -17.5, -17.3, -17.1], "PW6B95-D3(BJ)": [-16.2, -16.3, -16.3, -16.3], "PBE0-D3(BJ)": [-18.6, -18.1, -17.8, -17.6], "r²SCAN-D4": [-19.6, -18.9, -18.5, -18.1], "range": [3.4, 2.6, 2.2, 1.8]}, "ωB97M-V_log10_chance_per_collision": [-8.1, -7.9, -7.8, -7.6], "ωB97M-V_limited_at_300_°C_by": "a saddle", "ωB97M-V_tunnelling_factor_at_the_highest_saddle": [1.0, 1.0, 1.0, 1.0]}, "doubts": ["A single product has to lose its energy in collisions, so at a reactor's low pressure the rate can be far lower, or the product may fall apart in another way.", "Only side-on paths were sought, and none by attack on the carbon's back or by radicals.", "Some of these results are doubtful; see the notes after them."], "notes_on_the_results": {"doubts": ["The rate is the singlet path's, which the reactants in their lowest spins can reach only by a change of spin. That crossing wasn't calculated, and can make it far slower.", "The product's values are for its lowest isomer, whose new ligands are 129° apart. The path may end in a higher isomer that has them side by side, and no way between the two was sought."]}, "run_times": ["search over shapes, conformers and spins, with the learned potential OrbMol-v2, 2 runs (8 to 21 atoms): 19 to 159 s each on 4 vCPUs (AMD EPYC, Intel Xeon).", "ωB97X-D3(BJ) relaxations and vibrations, and single points in four functionals, in PySCF, 2 runs (21 to 29 atoms): 2,442 to 9,305 s each on 16 vCPUs (AMD EPYC).", "ωB97X-D3(BJ) relaxations and vibrations, and single points in four functionals, in PySCF (8 atoms): 100 s on 4 vCPUs (AMD EPYC).", "search over shapes, conformers and spins, with the learned potential OrbMol-v2 (29 atoms): 448 s on 16 vCPUs (AMD EPYC).", "search for a reaction's path, with the learned potential OrbMol-v2, 4 runs (29 atoms): 1,328 to 2,403 s each on 16 vCPUs (AMD EPYC).", "ωB97X-D3(BJ) saddle search and vibrations, and single points in four functionals, in PySCF, 2 runs (29 atoms): 7,341 to 13,318 s each on 16 vCPUs (AMD EPYC).", "ωB97X-D3(BJ) single points along a path, and a saddle search from its top, in PySCF (29 atoms): 42,546 s on 16 vCPUs (AMD EPYC).", "ωB97X-D3(BJ) relaxation of a complex, its vibrations, and single points in four functionals, in PySCF (29 atoms): 4,290 s on 16 vCPUs (AMD EPYC)."]}